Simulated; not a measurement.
{"title": "I dissolved in NbO-type WN, between its sites and at its vacancies", "series": ["I in conducting nitrides, at vacancies", "I in conducting nitrides, between the sites", "Light impurities in NbO-type WN, at N vacancies", "Light impurities in NbO-type WN, at W vacancies", "Light impurities in NbO-type WN, between the sites"], "method": "Plane-wave PAW DFT in VASP 6.6.1, in a neutral periodic cell of the ideal crystal, of fixed size, with no spin–orbit coupling. The supercells have no spin, though PBEsol tested the guest's main structures for a moment. The learned potentials PET-OMat-S 1.0 and PET-MAD-S 1.6 proposed structures and shaped the optimiser's steps, and give none of the values. r²SCAN relaxed them with quicker settings: a coarse 2×2×2 k-mesh, a smearing of 0.2 eV, a cutoff of 400 eV, and softer PAW datasets, some with fewer semicore shells. Those also gave the guest's force constants, by central differences with the host held still. Its final energies are single points at 500 eV, with the recommended or harder datasets, on a 5×5×5 mesh in the coarse mesh's density (Harris's energy), extrapolated from a smearing of 0.1 eV to none. For those each structure was given any symmetry that it had within 0.1 Å, and stretched to those datasets' lattice, which was relaxed at 800 eV. r²SCAN+rVV10, PBEsol and RPBE gave single points at those structures on the coarse mesh, stretched to each one's own lattice (for r²SCAN+rVV10 only to first order, by the pressure), and take r²SCAN's correction for the mesh and its force constants. Each relaxed its own gases and elements.", "search": "Each potential relaxed the guest from starts all over the crystal and within 2.8 Å of each vacancy, and shook the lowest forms. Forms with a neighbour of another element in the vacancy, and the guest at that neighbour's site, were also sought. r²SCAN screened the unlike low ones by single points, and relaxed the likeliest. A lower form can be missed, and the guest meets no other defect or guest. Twenty random cases were searched again, harder and from another seed but with the same potentials. They gave no lower interstitial, and one trap that was 0.04 eV lower. ", "definitions": "A solution energy is that of putting one guest atom in the crystal, in the lowest form found, and is positive where that costs energy. It's static unless it has the zero-point energies, of the guest and the gas alone. At a vacancy the guest may take the empty site or lie beside it, and the removed atom joins its own pure element (N₂ gas; body-centred cubic W), so those energies are lower in a crystal that is poor in that element, and the sites are not for one equilibrium. A binding energy is that gained when an interstitial guest meets a vacancy that is already there. A solubility is the guests per host atom in equilibrium with 1 bar of each named gas, for an ideal gas and guests that don't meet. Above about −2 it only says how far the guest's activity must fall for the solution to be dilute, and any compound that the guest forms with the host would cap it. Values at a temperature count the guest's own harmonic vibrations and its equivalent places, but not the host's vibrations, expansion, melting or changes of phase, which can be worth a decade or two. A relaxation volume is the defect's swelling of the crystal at a fixed shape: the rise in the cell's pressure times its volume, over the bulk modulus for an even scaling of the perfect crystal. A free crystal's can differ much where the crystal is anisotropic or its atoms shift under pressure, and a small one even in sign. The strain energy is roughly what the even swelling would release, and hasn't been taken off.", "known_errors": "We found no sound measurement for this sort of guest and host, so these values are unchecked. In tests, a still finer mesh moved solution and binding energies by up to 0.07 eV (6%) in eight cases, harder datasets at 600 eV by up to 0.04 eV (1%) in six, and a self-consistent density moved five solution energies by up to 0.03 eV (1%). Seventeen metals' vacancies were within 3% of a second program's. The fine mesh's own correction can be 0.6 eV (20 to 60%), so the other methods, which borrow it, aren't wholly independent. The cell's size wasn't tested. Relaxation volumes come from the coarse mesh, and were up to 12% off for five interstitials, and probably about 20% for copper's vacancy, though one doubtful test gave 50%.", "doubts": ["Some of these results are doubtful; see the notes after them."], "host": {"name": "NbO-type WN", "structure": "NbO type, which is rock salt with ordered vacancies on a quarter of both sites", "space_group": "Pm-3m (221)", "r²SCAN lattice constants, Å": [4.107, 4.107, 4.107], "r²SCAN bulk modulus, under a uniform stretch with no relaxation, GPa": 372, "supercell": "96 sites, about 12 Å or more from their images", "formation energy, eV per atom": {"r²SCAN": -0.45, "r²SCAN+rVV10": -0.51, "PBEsol": -0.54, "RPBE": -0.23}, "r²SCAN mean Bader charges, e": {"W": 1.46, "N": -1.46}}, "forms": {"as an interstitial": {"solution energy, eV": {"from I₂ gas": {"static": {"r²SCAN": 7.97, "r²SCAN+rVV10": 7.71, "PBEsol": 7.21, "RPBE": 8.04}, "with zero-point energies": {"r²SCAN": 7.99, "r²SCAN+rVV10": 7.73, "PBEsol": 7.24, "RPBE": 8.07}}, "from HI, leaving H₂": {"static": {"r²SCAN": 8.05, "r²SCAN+rVV10": 7.78, "PBEsol": 7.3, "RPBE": 8.08}, "with zero-point energies": {"r²SCAN": 8.07, "r²SCAN+rVV10": 7.8, "PBEsol": 7.32, "RPBE": 8.11}}}, "agreement": "r²SCAN, r²SCAN+rVV10, PBEsol and RPBE put the static solution energy from I₂ gas from 7.21 to 8.04 eV, a spread of 10% of r²SCAN's value.", "log₁₀ of the solubility in this form": {"under I₂": {"100 °C": {"r²SCAN": -112.2, "r²SCAN+rVV10": -108.6, "PBEsol": -101.8, "RPBE": -113.1}, "400 °C": {"r²SCAN": -64.0, "r²SCAN+rVV10": -62.0, "PBEsol": -58.2, "RPBE": -64.4}, "800 °C": {"r²SCAN": -41.6, "r²SCAN+rVV10": -40.3, "PBEsol": -37.9, "RPBE": -41.8}}, "under HI and H₂": {"100 °C": {"r²SCAN": -113.9, "r²SCAN+rVV10": -110.1, "PBEsol": -103.6, "RPBE": -114.3}, "400 °C": {"r²SCAN": -65.1, "r²SCAN+rVV10": -63.0, "PBEsol": -59.4, "RPBE": -65.3}, "800 °C": {"r²SCAN": -42.4, "r²SCAN+rVV10": -41.1, "PBEsol": -38.8, "RPBE": -42.5}}}, "r²SCAN's lowest form": {"form": "The guest lies 0.74 Å from the nearest site, which is one of N. Sites with no atom of their own within 0.7 Å: N (0.7 Å from the guest), W (1.6 Å from the guest), W (1.7 Å from the guest). An atom of N (3.1 Å from the guest) lies off the sites, or shares one. An atom of W (4.1 Å from the guest) lies off the sites, or shares one. An atom of W (4.1 Å from the guest) lies off the sites, or shares one.", "guest's nearest atoms' distances, Å": {"W": [2.7, 2.71, 2.95, 2.95], "N": [2.75, 2.75, 2.76, 2.76, 3.15, 3.31, 3.31, 3.34, 3.34, 3.35]}, "guest's Bader charge, e": -0.12, "guest's Bader volume, Å³": 23.8, "quanta of the guest's vibrations, meV": [17, 20, 20], "relaxation volume, Å³": 23.4, "strain energy of the fixed cell, eV": 0.57, "atoms around the guest (x y z from it, Å)": "W 0.55 0.00 -2.64; W 2.65 0.00 -0.57; N -1.55 -2.20 -0.54; N -1.55 2.20 -0.54; N 0.59 -2.16 1.62; N 0.59 2.16 1.62; W -1.38 2.10 1.54; W -1.38 -2.10 1.54; N 2.73 0.00 1.57; N 0.56 2.05 -2.54; N 0.56 -2.05 -2.54; N 2.61 2.03 -0.47; N 2.61 -2.03 -0.47; N -3.31 0.00 -0.54"}, "other low forms": [{"static energy over that form, eV": {"r²SCAN": 0.03, "r²SCAN+rVV10": 0.01, "PBEsol": 0.0, "RPBE": -0.01}, "in r²SCAN": {"form": "The guest is on a site of N, 0.63 Å from its centre. Site with no atom of its own within 0.7 Å: W (1.4 Å from the guest). An atom of N (2.7 Å from the guest) lies off the sites, or shares one. An atom of W (4.1 Å from the guest) lies off the sites, or shares one.", "guest's nearest atoms' distances, Å": {"W": [2.46, 2.49, 2.73], "N": [2.61, 2.61, 2.73, 2.97, 2.99, 3.06, 3.09]}, "guest's Bader charge, e": -0.15, "guest's Bader volume, Å³": 21.2, "quanta of the guest's vibrations, meV": [16, 20, 36], "relaxation volume, Å³": 21.2, "strain energy of the fixed cell, eV": 0.47, "atoms around the guest (x y z from it, Å)": "W -0.74 0.04 -2.35; W -0.77 0.04 2.37; N 1.50 -2.13 0.06; N 1.46 2.17 0.07; N 1.42 0.02 2.33; W -2.73 0.02 0.08; N -0.63 -2.04 -2.07; N -0.63 2.08 -2.06; N -0.63 -2.04 2.20; N -0.62 2.09 2.19; W 1.44 2.15 -1.94; W 1.39 -2.10 -2.05; N -2.65 -2.01 0.07; W 1.45 2.22 2.05; N -2.65 2.05 0.07; W 1.40 -2.19 2.13; N 3.37 0.17 0.05"}}]}, "at the N vacancy": {"lone vacancy's formation energy, eV": {"r²SCAN": 3.07, "r²SCAN+rVV10": 3.27, "PBEsol": 3.22, "RPBE": 2.43}, "solution energy, with the making of the vacancy, eV": {"from I₂ gas": {"static": {"r²SCAN": 9.1, "r²SCAN+rVV10": 8.96, "PBEsol": 8.26, "RPBE": 8.42}, "with zero-point energies": {"r²SCAN": 9.12, "r²SCAN+rVV10": 8.99, "PBEsol": 8.29, "RPBE": 8.45}}, "from HI, leaving H₂": {"static": {"r²SCAN": 9.18, "r²SCAN+rVV10": 9.03, "PBEsol": 8.35, "RPBE": 8.46}, "with zero-point energies": {"r²SCAN": 9.2, "r²SCAN+rVV10": 9.05, "PBEsol": 8.37, "RPBE": 8.49}}}, "binding energy, eV": {"static": {"r²SCAN": 1.94, "r²SCAN+rVV10": 2.01, "PBEsol": 2.17, "RPBE": 2.05}, "with zero-point energies": {"r²SCAN": 1.93, "r²SCAN+rVV10": 2.01, "PBEsol": 2.17, "RPBE": 2.05}}, "agreement": "r²SCAN, r²SCAN+rVV10, PBEsol and RPBE put the static binding energy from 1.94 to 2.17 eV, a spread of 12% of r²SCAN's value.", "log₁₀ of the vacancies per host atom that would trap half of the guests": {"100 °C": {"r²SCAN": -26.2, "r²SCAN+rVV10": -27.1, "PBEsol": -29.2, "RPBE": -27.6}, "400 °C": {"r²SCAN": -14.5, "r²SCAN+rVV10": -14.9, "PBEsol": -16.1, "RPBE": -15.2}, "800 °C": {"r²SCAN": -9.0, "r²SCAN+rVV10": -9.3, "PBEsol": -10.1, "RPBE": -9.5}}, "in r²SCAN": {"form": "The guest is on a site of W, 0.66 Å from its centre. Site with no atom of its own within 0.7 Å: N (1.5 Å from the guest). An atom of W (2.6 Å from the guest) lies off the sites, or shares one.", "guest's nearest atoms' distances, Å": {"N": [2.2, 2.57, 2.78], "W": [2.57, 2.67, 2.67]}, "guest's Bader charge, e": 0.01, "guest's Bader volume, Å³": 19.4, "quanta of the guest's vibrations, meV": [16, 19, 27], "relaxation volume, Å³": 16.2, "strain energy of the fixed cell, eV": 0.27, "atoms around the guest (x y z from it, Å)": "N 0.71 0.00 2.08; W -1.51 0.00 -2.07; N 0.61 0.00 -2.50; W -1.52 2.19 -0.18; W -1.52 -2.19 -0.18; N 2.77 0.00 -0.24; W 0.64 2.05 1.90; W 0.64 -2.05 1.90; N -1.44 2.10 1.86; N -1.44 -2.10 1.86; W 0.64 -2.05 -2.36; W 0.64 2.05 -2.36; W 2.69 -1.95 -0.24; W 2.69 1.95 -0.24; N -1.44 -2.13 -2.32; N -1.44 2.13 -2.32"}}, "at the W vacancy": {"lone vacancy's formation energy, eV": {"r²SCAN": 4.09, "r²SCAN+rVV10": 4.27, "PBEsol": 4.54, "RPBE": 3.71}, "solution energy, with the making of the vacancy, eV": {"from I₂ gas": {"static": {"r²SCAN": 7.53, "r²SCAN+rVV10": 7.38, "PBEsol": 7.32, "RPBE": 7.54}, "with zero-point energies": {"r²SCAN": 7.56, "r²SCAN+rVV10": 7.41, "PBEsol": 7.35, "RPBE": 7.57}}, "from HI, leaving H₂": {"static": {"r²SCAN": 7.61, "r²SCAN+rVV10": 7.44, "PBEsol": 7.41, "RPBE": 7.58}, "with zero-point energies": {"r²SCAN": 7.64, "r²SCAN+rVV10": 7.47, "PBEsol": 7.43, "RPBE": 7.61}}}, "binding energy, eV": {"static": {"r²SCAN": 4.52, "r²SCAN+rVV10": 4.6, "PBEsol": 4.43, "RPBE": 4.21}, "with zero-point energies": {"r²SCAN": 4.51, "r²SCAN+rVV10": 4.59, "PBEsol": 4.42, "RPBE": 4.21}}, "agreement": "r²SCAN, r²SCAN+rVV10, PBEsol and RPBE put the static binding energy from 4.21 to 4.60 eV, a spread of 9% of r²SCAN's value.", "log₁₀ of the vacancies per host atom that would trap half of the guests": {"100 °C": {"r²SCAN": -61.0, "r²SCAN+rVV10": -61.9, "PBEsol": -59.6, "RPBE": -56.7}, "400 °C": {"r²SCAN": -33.7, "r²SCAN+rVV10": -34.2, "PBEsol": -32.9, "RPBE": -31.3}, "800 °C": {"r²SCAN": -21.0, "r²SCAN+rVV10": -21.3, "PBEsol": -20.5, "RPBE": -19.5}}, "in r²SCAN": {"form": "The guest is on a site of N, 0.63 Å from its centre. Site with no atom of its own within 0.7 Å: W (1.4 Å from the guest). An atom of N (2.7 Å from the guest) lies off the sites, or shares one.", "guest's nearest atoms' distances, Å": {"W": [2.46, 2.5, 2.72], "N": [2.6, 2.6, 2.73, 2.97, 2.97, 3.08, 3.08]}, "guest's Bader charge, e": -0.14, "guest's Bader volume, Å³": 21.2, "quanta of the guest's vibrations, meV": [16, 19, 36], "relaxation volume, Å³": 14.0, "strain energy of the fixed cell, eV": 0.21, "atoms around the guest (x y z from it, Å)": "W -0.76 -2.34 0.00; W -0.75 2.38 0.00; N 1.46 0.09 2.15; N 1.46 0.09 -2.15; W -2.72 0.09 0.00; N 1.43 2.32 0.00; N -0.63 -2.05 -2.06; N -0.63 -2.05 2.06; N -0.61 2.20 2.06; N -0.61 2.20 -2.06; W 1.45 -1.94 -2.12; W 1.45 -1.94 2.12; N -2.65 0.08 -2.04; N -2.65 0.08 2.04; W 1.46 2.06 2.20; W 1.46 2.06 -2.20; N 3.49 0.07 0.00"}}}, "notes_on_the_results": {"doubts": ["This crystal has empty places, and in the lowest interstitial at least one of its atoms has left its own site, which may take a high barrier. The values assume that such an atom stays near, though it may go off altogether and leave the guest with a vacancy. By the quicker settings, the guest in the undisturbed crystal lies about 3.4 eV higher, and would have a higher solution energy, a stronger binding to vacancies and perhaps a lower barrier, by up to that much.", "The fixed cell holds 0.57 eV of strain with the lowest interstitial, and in a larger one its energy would probably be lower by half of that or more.", "The fixed cell holds 0.27 eV of strain with the guest at the N vacancy, and in a larger one its energy would probably be lower by half of that or more."]}, "run_times": ["a perfect crystal, relaxed in r²SCAN in VASP, 3 runs (1 to 6 atoms): 75 to 415 s each on 32 vCPUs (AMD EPYC).", "a perfect crystal, relaxed in PBEsol in VASP, 2 runs (1 to 6 atoms): 55 to 109 s each on 32 vCPUs (AMD EPYC).", "a perfect crystal, relaxed in RPBE in VASP, 2 runs (1 to 6 atoms): 168 to 188 s each on 32 vCPUs (AMD EPYC).", "a perfect crystal, relaxed in r²SCAN+rVV10 in VASP, 2 runs (1 to 6 atoms): 73 to 269 s each on 32 vCPUs (AMD EPYC).", "a reference gas, relaxed in r²SCAN in VASP, with its vibrations, 4 runs (2 atoms): 191 to 381 s each on 16 vCPUs (AMD EPYC, Intel Xeon).", "a reference gas, relaxed in PBEsol in VASP, with its vibrations, 4 runs (2 atoms): 65 to 195 s each on 16 vCPUs (AMD EPYC).", "a reference gas, relaxed in RPBE in VASP, with its vibrations, 4 runs (2 atoms): 65 to 185 s each on 16 vCPUs (AMD EPYC).", "a reference gas, relaxed in r²SCAN+rVV10 in VASP, with its vibrations, 4 runs (2 atoms): 435 to 1,448 s each on 16 vCPUs (AMD EPYC, Intel Xeon).", "single points in r²SCAN and r²SCAN+rVV10 in VASP, with Bader charges by critic2, and r²SCAN's levels on the fine mesh, 12 runs (95 to 97 atoms): 2,081 to 12,935 s each on 32 vCPUs (AMD EPYC, Intel Xeon).", "a PBEsol single point in VASP, on the coarse mesh, 12 runs (95 to 97 atoms): 477 to 1,205 s each on 16 vCPUs (AMD EPYC, Intel Xeon).", "a RPBE single point in VASP, on the coarse mesh, 12 runs (95 to 97 atoms): 637 to 1,352 s each on 16 vCPUs (AMD EPYC, Intel Xeon).", "a search for forms and paths with the learned potential PET-OMat-S 1.0, which only proposes structures (97 atoms): 1,299 s on 8 vCPUs (Intel Xeon).", "a search for forms and paths with the learned potential PET-MAD-S 1.6, which only proposes structures (97 atoms): 1,476 s on 8 vCPUs (Intel Xeon).", "the choice of the next runs, with any further paths from the learned potential PET-OMat-S 1.0, 17 runs: 3 to 222 s each on 4 vCPUs (AMD EPYC, Intel Xeon).", "a r²SCAN single point in VASP, to screen a proposed structure, 94 runs (95 to 97 atoms): 434 to 1,313 s each on 16 vCPUs (AMD EPYC, Intel Xeon).", "a r²SCAN relaxation in VASP, with the guest's force constants, 14 runs (96 to 97 atoms): 1,419 to 5,508 s each on 32 vCPUs (AMD EPYC, Intel Xeon).", "a r²SCAN search for a saddle in VASP, with the guest's force constants and a descent to its ends, 10 runs (97 atoms): 1,905 to 17,443 s each on 32 vCPUs (AMD EPYC, Intel Xeon).", "a r²SCAN search for a saddle in VASP, from an elastic band, with the guest's force constants and a descent to its ends, 4 runs (97 atoms): 4,443 to 9,045 s each on 32 vCPUs (AMD EPYC).", "PBEsol single points in VASP, with and without spin, 4 runs (96 to 97 atoms): 1,297 to 2,082 s each on 16 vCPUs (AMD EPYC, Intel Xeon).", "a search for single sites' forms with the learned potential PET-MAD-S 1.6, which only proposes structures, 2 runs (95 atoms): 425 to 642 s each on 4 vCPUs (AMD EPYC).", "a search for single sites' forms with the learned potential PET-OMat-S 1.0, which only proposes structures, 2 runs (95 atoms): 342 to 377 s each on 4 vCPUs (AMD EPYC).", "a r²SCAN relaxation in VASP, 2 runs (95 atoms): 1,080 to 1,667 s each on 32 vCPUs (AMD EPYC).", "a search for the guest's forms at a vacancy with the learned potential PET-OMat-S 1.0, which only proposes structures, 4 runs (96 atoms): 98 to 194 s each on 8 vCPUs (AMD EPYC, Intel Xeon).", "a search for the guest's forms at a vacancy with the learned potential PET-MAD-S 1.6, which only proposes structures, 2 runs (96 atoms): 184 to 207 s each on 8 vCPUs (Intel Xeon)."]}